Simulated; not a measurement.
{"formula": "Ba3Ag4", "space_group": "C2/m", "property": "plasma frequency and Fermi velocity", "method": {"name": "r²SCAN", "program": "The DFT code and BoltzTraP2 26.3.1", "known_error": "In our tests on 28 metals, its plasma frequencies missed the measured ones by 13% in the median and were mostly too high, most of all in the magnets Fe and FeSn, at 1.7 and 2.6 times the measured."}, "notes": ["BoltzTraP2 interpolated the bands from 2998 irreducible k-points. The sums over the Fermi surface are at 300 K, without spin–orbit coupling. The plasma frequency is Drude's, unscreened. All electrons are taken to have one mean free path λ, which isn't calculated. Correlations that make electrons heavier are left out."], "structure": {"cell": {"a": 12.234, "b": 4.773, "c": 17.186, "beta": 110.07}, "sites": [["Ba", "4i", 0.0293, 0, 0.2693], ["Ba", "4i", 0.1756, 0, 0.5781], ["Ba", "4i", 0.3274, 0, 0.9021], ["Ag", "4i", 0.0605, 0, 0.9442], ["Ag", "4i", 0.3241, 0, 0.2679], ["Ag", "4i", 0.3908, 0, 0.1232], ["Ag", "4i", 0.4713, 0, 0.5771]], "relaxed_in": "r²SCAN", "starting_structure": "a guess, made by putting other elements into another crystal's structure, and relaxing or resizing it with learned potentials"}, "values": {"plasma_frequency_eV": 2.63, "rms_fermi_velocity_1e5_m_per_s": 3.64, "resistivity_times_mean_free_path_1e-16_ohm_m2": 28.5, "lowest_plasma_frequency_eV": 2.24, "highest_plasma_frequency_eV": 3.03, "resistivity_times_mean_free_path_along_best_axis_1e-16_ohm_m2": 23.3, "resistivity_times_mean_free_path_along_worst_axis_1e-16_ohm_m2": 37.8}, "ground_state": {"method": "r²SCAN", "program": "dft", "energy_above_hull_meV_per_atom": 8, "magnetic_order": "none"}, "notes_on_the_results": {"notes": ["The plasma frequency is 3.03 eV at 5° from the normal to the ab plane, 2.55 along b and 2.24 at 5° from a, with a root mean square of 2.63. On their own k-mesh, these sums have 0.67 states per eV and atom at the Fermi level.", "The resistivity times λ is 23.3 × 10⁻¹⁶ Ω m² at 8° from c, 27.8 along b and 37.8 at 8° from the normal to the bc plane, with a harmonic mean of 28.5."]}, "run_times": {"this_property": ["r²SCAN single point with band energies, 13 runs (14 atoms, 120 k-points): from 21 s (bands at 58 k-points) to 86 s (bands at 320 k-points) on 16 vCPUs (AMD EPYC), summing to 13 min.", "BoltzTraP2, band interpolation and Boltzmann transport, 5 runs (14 atoms, 8 bands): from 3 s (58 irreducible k-points) to 57 s (2,998 irreducible k-points) on 4 vCPUs (AMD EPYC), summing to 73 s.", "Together these used 3.6 vCPU-hours."]}}